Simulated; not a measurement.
{"formula": "Ra4TeI5", "space_group": "Immm", "property": "plasma frequency and Fermi velocity", "method": {"name": "r²SCAN+rVV10", "program": "The DFT code and BoltzTraP2 26.3.1", "known_error": "In our tests on 28 metals, its plasma frequencies missed the measured ones by 13% in the median and were mostly too high, most of all in the magnets Fe and FeSn, at 1.7 and 2.6 times the measured."}, "notes": ["BoltzTraP2 interpolated the bands from 827 irreducible k-points. The sums over the Fermi surface are at 300 K, without spin–orbit coupling. The plasma frequency is Drude's, unscreened. All electrons are taken to have one mean free path λ, which isn't calculated. Correlations that make electrons heavier are left out.", "The remaining notes are on the crystal's structure and ground state.", "Nearly all the compounds of Ra from which the hull is built are copies of like elements' compounds, so a missing competing phase is likelier than usual."], "structure": {"cell": {"a": 5.335, "b": 9.283, "c": 20.328}, "sites": [["Ra", "4g", 0, 0.2543, 0], ["Ra", "4i", 0, 0, 0.3194], ["Te", "2c", 0.5, 0.5, 0], ["I", "2b", 0, 0.5, 0.5], ["I", "8l", 0, 0.2369, 0.1724]], "relaxed_in": "r²SCAN+rVV10", "starting_structure": "a guess, made by putting other elements into another crystal's structure, with its cell estimated from like compounds, by learned potentials and a fit to DFT's volumes"}, "values": {"plasma_frequency_eV": 1.66, "rms_fermi_velocity_1e5_m_per_s": 3.86, "resistivity_times_mean_free_path_1e-16_ohm_m2": 79.0, "lowest_plasma_frequency_eV": 0.58, "highest_plasma_frequency_eV": 2.12, "resistivity_times_mean_free_path_along_best_axis_1e-16_ohm_m2": 49.7, "resistivity_times_mean_free_path_along_worst_axis_1e-16_ohm_m2": 488}, "ground_state": {"method": "r²SCAN+rVV10", "program": "dft", "energy_above_hull_meV_per_atom": 87, "magnetic_order": "none"}, "notes_on_the_results": {"notes": ["The plasma frequency is 2.12 eV along a, 1.86 along b and 0.58 along c, with a root mean square of 1.66. On their own k-mesh, these sums have 0.36 states per eV and atom at the Fermi level.", "The resistivity times λ is 49.7 × 10⁻¹⁶ Ω m² along a, 63.3 along b and 488 along c, with a harmonic mean of 79.0.", "The remaining notes are on the crystal's structure and ground state.", "The crystal's relaxation began in space group C2/m with 10 atoms in the primitive cell, and ended within 0.03 Å of the higher symmetry of space group Immm."]}, "run_times": {"this_property": ["r²SCAN+rVV10 single point with band energies, 7 runs (10 atoms, 120 k-points): from 43 s (bands at 40 k-points) to 8.4 min (bands at 827 k-points) on 16 vCPUs, summing to 15 min.", "BoltzTraP2, band interpolation and Boltzmann transport, 4 runs (10 atoms, 3 bands): from 3 s (40 irreducible k-points) to 4 s (827 irreducible k-points) on 4 vCPUs (AMD EPYC), summing to 14 s.", "Together these used 4.1 vCPU-hours."]}}